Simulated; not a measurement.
{"formula": "Ba2GdO3Br", "space_group": "P4/nmm", "property": "orbital make-up of the electronic states", "method": {"name": "r²SCAN, with Löwdin's projections of the states", "program": "our DFT code", "known_error": "In our tests on 61 crystals, our DFT code and VASP agreed within 0.05 eV on a centre and 1 point on a share nine times in ten, but another choice of orbitals often changes a share by 10 to 60% of itself, and typically moves a centre by 0.1 eV, or by 0.3 for an early metal's d and 0.7 for a metal's p."}, "notes": ["Our DFT code projects the states on free atoms' orbitals, made orthogonal by Löwdin's method, and our own script averages over energy, so counts and shares are approximate.", "A shell's centre is the mean energy of the middle 80% of its filled states, over all its element's atoms, and its marks are the means around their 10% and 90% points. Its count includes its share of the bonds, so a formally empty shell has one too.", "What a shell has below the lowest energy that is counted, as in the 2s bands of N, O and F, is left out, so its count can be short.", "r²SCAN puts Gd's filled 4f states about 3 eV too high, and its empty ones too low.", "Energies are from the valence-band top, and states are counted down to −12 eV, or −17 for Ba 5p. A shell may have gaps between its marks, so its centre is a mean and needn't be a level. Weight in a distant band can pull a mark far out, and the centre too.", "The shares of the highest filled and the lowest empty state are means over any states that are degenerate with them. Those within 0.3 eV can differ, since a flatter band nearby can outweigh that state.", "The rest of the states lies in shells that aren't named, such as most elements' outer s, or in no orbital, as between the atoms. Most metals' empty p shells aren't projected on, so their neighbours' counts and shares take in part of that weight.", "The empty d shell of Ba is projected on for the shares, and not for the counts.", "The d shells of Ba and Gd are wide enough to take in part of the neighbours' states, so their weight in the filled states can be too high.", "These states are calculated without spin–orbit coupling, which would split Ba 5p, Br 4p and Gd 4f.", "The remaining notes are on the crystal's structure and ground state.", "The gap in r²SCAN is typically 20 to 30% too narrow, by our tests.", "r²SCAN can choose the wrong magnetic order, or give one to a crystal that really has none."], "values": {"filled_shells": {"Ba 5p": {"electrons_per_atom": 5.9, "centre_eV": -11.34, "lower_mark_eV": -11.7, "upper_mark_eV": -11.0}, "Gd 5d": {"electrons_per_atom": 1.5, "centre_eV": -1.93, "lower_mark_eV": -4.8, "upper_mark_eV": -1.0}, "Gd 4f": {"electrons_per_atom": 7.1, "centre_eV": -1.77, "lower_mark_eV": -2.2, "upper_mark_eV": -0.8}, "O 2p": {"electrons_per_atom": 5.1, "centre_eV": -1.3, "lower_mark_eV": -2.3, "upper_mark_eV": -0.4}, "Br 4p": {"electrons_per_atom": 5.7, "centre_eV": -2.23, "lower_mark_eV": -3.0, "upper_mark_eV": -1.4}}, "shares_within_0.3_eV_of_the_valence_band_top_percent": {"O 2p": 73, "Gd 4f": 17, "Gd 5d": 3, "Br 4p": 2, "Ba 5d": 1, "the rest": 4}, "shares_within_0.3_eV_of_the_conduction_band_bottom_percent": {"Ba 5d": 91, "O 2p": 3, "Gd 5d": 1, "Gd 4f": 1, "the rest": 5}, "shares_of_the_highest_filled_state_percent": {"O 2p": 77, "Gd 4f": 15, "Br 4p": 2, "Gd 5d": 2, "the rest": 4}, "shares_of_the_lowest_empty_state_percent": {"Ba 5d": 92, "O 2p": 2, "the rest": 5}}, "structure": {"origin_choice": 2, "cell": {"a": 4.468, "c": 15.28}, "sites": [["Ba", "2c", 0.25, 0.25, 0.0924], ["Ba", "2c", 0.25, 0.25, 0.3426], ["Gd", "2c", 0.25, 0.25, 0.7883], ["O", "2c", 0.25, 0.25, 0.9307], ["O", "4f", 0.75, 0.25, 0.2348], ["Br", "2c", 0.25, 0.25, 0.5758]], "relaxed_in": "r²SCAN", "starting_structure": "a guess, made by putting other elements into another crystal's structure, and relaxing or resizing it with learned potentials"}, "ground_state": {"method": "r²SCAN", "program": "our DFT code", "energy_above_hull_meV_per_atom": 5, "magnetic_order": "antiferromagnetic"}, "notes_on_the_results": {"notes": ["The highest energy at which Ba 5p holds most of the states is −10.95 eV, and the next band begins 7.80 eV above that."]}, "run_times": {"this_property": ["Our DFT code, r²SCAN single point with density of states, 2 runs (28 atoms, 48 k-points, 324-point k-mesh for the density of states, spin-polarised): 2.3 to 4.3 min each on 16 vCPUs (Intel Xeon).", "Of these, the runs added for the analysis of the shells (methods run: r²SCAN) used 37 vCPU-minutes.", "Of these, the runs added for the analysis of the band edges (methods run: r²SCAN) used 69 vCPU-minutes.", "A calculation may also rest on runs that weren't added for it."]}}